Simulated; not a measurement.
{"series": "Adsorption of compounds of Ru on Ru(0001), with a quarter layer of O in hcp hollows (2×2)", "what_changes": "the ligands", "about": "These values are gathered from the members' own records, and the series may have further members that aren't given here. A pair of members is compared in the methods that have both. The methods disagree on it if two put it in opposite orders, each by more than any stated margin, and it's otherwise too close to tell if one is within that margin. Signs are counted likewise. A percentage is null where the mean size is within the margin. Agreement between methods doesn't show that they're right.", "quantities": [{"quantity": "adsorption energy, in eV", "methods_and_checks": ["Plane-wave PAW DFT, with one adsorbate in a periodic slab's cell. A learned potential proposed the poses, r²SCAN+rVV10 relaxed the best, and the other functionals took its lowest structure, which they relaxed again on metals and left as it was elsewhere, so another form may be lower in them. Each value is for the lowest structure found in which the adsorbate stays whole, counted from the clean slab and the free adsorbate, and is negative for binding. A member that reacted in every start, or in effect in its lowest structure, is missing. Reactions weren't searched for and no barrier was calculated, so a member with no remark on a lower product may be only metastable too. Members can also differ in their cell, as each one's coverage shows, and unlike surfaces in their slab's thickness and in how fully they're ended."], "members": [{"member": "RuO4", "note": "1.0 per nm²; O bonded to the surface's Ru at 2.08 Å, with 2 Ru–O bonds much stretched; the search also met a lower product of a reaction, at -4.76 eV in r²SCAN+rVV10; its class is unchecked against measurements; its own record has a doubt", "r²SCAN+rVV10": -3.77, "rev-vdW-DF2": -3.13, "vdW-DF2": -2.46}, {"member": "RuCp2", "note": "1.0 per nm²; C bonded to the surface's Ru at 2.37 Å; its class is unchecked against measurements", "r²SCAN+rVV10": -1.08, "rev-vdW-DF2": -0.86, "vdW-DF2": -0.6}, {"member": "Ru(chd)(CO)3", "note": "1.0 per nm²; Ru bonded to the surface's Ru at 2.72 Å; its class is unchecked against measurements", "r²SCAN+rVV10": -3.8, "rev-vdW-DF2": -3.28, "vdW-DF2": -0.82}, {"member": "RuCpEt(CO)2", "note": "1.0 per nm²; C bonded to the surface's Ru at 2.17 Å; the search also met a lower product of a reaction, at -3.54 eV in r²SCAN+rVV10; its class is unchecked against measurements", "r²SCAN+rVV10": -2.76, "rev-vdW-DF2": -2.34, "vdW-DF2": -0.6}, {"member": "Ru(dmbd)(CO)3", "note": "1.0 per nm²; Ru bonded to the surface's Ru at 2.72 Å; the search also met a lower product of a reaction, at -3.83 eV in r²SCAN+rVV10; its class is unchecked against measurements", "r²SCAN+rVV10": -3.73, "rev-vdW-DF2": -3.2, "vdW-DF2": -0.77}, {"member": "Ru(C6H6)(chd)", "note": "1.0 per nm²; Ru bonded to the surface's Ru at 2.56 Å, with 5 Ru–C bonds much stretched; the search also met a lower product of a reaction, at -2.25 eV in r²SCAN+rVV10; its class is unchecked against measurements; its own record has a doubt", "r²SCAN+rVV10": -1.47, "rev-vdW-DF2": -1.22}, {"member": "Ru(EtCp)2", "note": "1.0 per nm²; C bonded to the surface's Ru at 2.34 Å; its class is unchecked against measurements", "r²SCAN+rVV10": -1.5, "rev-vdW-DF2": -1.27, "vdW-DF2": -0.95}, {"member": "Ru(EtCp)(dmpd)", "note": "1.0 per nm²; C bonded to the surface's Ru at 2.31 Å; its class is unchecked against measurements", "r²SCAN+rVV10": -1.59, "rev-vdW-DF2": -1.29, "vdW-DF2": -1.02}, {"member": "Ru(acac)3", "note": "0.6 per nm²; Ru bonded to the surface's O at 2.01 Å, with 1 Ru–O bond much stretched; its class is unchecked against measurements; its own record has a doubt", "r²SCAN+rVV10": -2.46, "rev-vdW-DF2": -1.93, "vdW-DF2": -1.51}], "agreement": {"margin": 0.05, "all methods": {"on_each_member's_sign": {"agree": 9, "disagree": 0}, "on_each_pair's_order": {"agree": 21, "disagree": 11, "too_close_to_tell": 4}}, "rev-vdW-DF2 against r²SCAN+rVV10": {"on_each_member's_sign": {"agree": 9, "disagree": 0}, "on_each_pair's_order": {"agree": 32, "disagree": 0, "too_close_to_tell": 4}, "mean_difference": 0.404, "mean_absolute_difference_as_percent_of_the_mean_size": 16.4, "mean_absolute_difference_in_changes_between_members_as_percent_of_their_mean_size": 14.4}, "vdW-DF2 against r²SCAN+rVV10": {"on_each_member's_sign": {"agree": 8, "disagree": 0}, "on_each_pair's_order": {"agree": 15, "disagree": 9, "too_close_to_tell": 4}, "mean_difference": 1.49, "mean_absolute_difference_as_percent_of_the_mean_size": 57.8, "mean_absolute_difference_in_changes_between_members_as_percent_of_their_mean_size": 93.5}}}]}